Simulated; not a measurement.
{"property": "nucleation of a metal on a surface: a small cluster, flat against heaped", "metal": "Mg", "atoms": 2, "substrate": "Mo(110)", "series": ["Mg clusters on Mo(110), by the number of atoms", "Clusters of 2 atoms on Mo(110), by the metal", "Clusters of 2 Mg atoms, by the substrate"], "slab": "The slab was cut from the bulk crystal, and its lowest 48 atoms are held. Its cell has 96 atoms.", "method": "Plane-wave PAW DFT, with a dipole correction, a 3×3 k-mesh and 0.15 eV of Gaussian smearing, from which the energies are extrapolated to none. r²SCAN+rVV10 (cutoff 450 eV) chose the structures. RPBE (420 eV) and PBEsol (420 eV) relaxed those again wherever they give a value, with no wider search. Each of these has its own lattice constant. In the DFT code each final energy had a search for lower electronic states with collinear spins, which doesn't try every magnetic order. There is no spin–orbit, zero-point or thermal term, and no vibrations were calculated. The free atom is in each method's lowest state, which needn't be the real atom's.", "search": "The learned potentials PET-MAD-S v1.6.0 and PET-OMat-S v1.0.0 (with D3) relaxed 200 random, grown and altered starts, and any that split or came within 4.3 Å of its periodic image was dropped. r²SCAN+rVV10 at 450 eV on a 2×2 k-mesh shifted off Γ began to relax 8 of their low structures, and went on with 6, of which 2 had the full settings. A potential also chose some of the relaxations' steps, but every structure here ends on DFT's own forces (at most 0.06 eV/Å, or 0.08 in the other relaxed methods).", "definitions": "A cluster is heaped if an atom sits on top of others, or stands over 1.2 Å above one and clearly further from the slab, so an upright one counts. Any other is called flat, and can be tilted, puckered or even three-dimensional. Either may be a saddle. One under which a bond of the slab has parted counts apart, as reacted. Reactions, alloying and defects weren't searched for. But for their difference, the energies are of the lower of flat and heaped, and a positive binding is a gain.", "known_errors": "This method missed our own marks against measurements. In r²SCAN+rVV10, dimers' binding on metals had a median error of 47% (0.09 eV; always guessing the measured median gives 34%), too strong in 6 of 14, with the right sign in 10 of 11 changes over 0.1 eV. Lone atoms' binding, nearly all on metals, had a median error of 26% (0.53 eV; always guessing the measured median gives 15%), too strong in 21 of 26, with the right sign in 48 of 62 changes over 0.1 eV. Whether the flat cluster of six is the lower gave the observed wetting in 50 of 59 pairs, and wrongly said 'wets' in 9 and 'does not wet' in 0, while guessing that metals alone are wetted gets 50. No nitride, silica or passivated face was among these. A search of twice the effort from another seed, on 25 random pairs of this sort, ended over 0.1 eV lower for 8 of 129 structures and as much higher for 1 (by at most 1.2 eV, or 11% of that one's binding against free atoms). It found 6 forms that the first hadn't, and missed 3. With a denser mesh (and a metal one layer thicker) or a wider sheet, the binding per atom of 12 clusters of four against free atoms moved by at most 0.09 eV (2%). Heaped less flat moved by at most 0.11 eV (10% of its mean size), but for one case whose new search missed the lowest heap, by 2.0 eV.", "energies_eV": {"binding per atom, against lone adatoms": {"r²SCAN+rVV10": 0.04, "RPBE": 0.05, "PBEsol": 0.04}, "binding of the last atom, against a lone adatom": {"r²SCAN+rVV10": 0.08, "RPBE": 0.09, "PBEsol": 0.08}, "energy per atom over the bulk metal": {"r²SCAN+rVV10": -0.54, "RPBE": -0.41, "PBEsol": -0.54}, "binding per atom, against free atoms": {"r²SCAN+rVV10": 2.35, "RPBE": 1.74, "PBEsol": 2.26}}, "agreement_on_the_sign": {"binding per atom, against lone adatoms": "too close to tell, as a value is within 0.04 eV of zero"}, "forms_not_found": {"heaped": "Of the heaped structures that r²SCAN+rVV10 followed, 1 became flat and 1 fell apart."}, "structures_in_r²SCAN+rVV10": {"surface_cell_ang": [[10.89, -7.7], [7.26, 10.27]], "flat": {"shape": "a line", "raised_atoms": 0, "distances_between_neighbours_ang": [3.26], "each_atom's_nearest_in_the_slab_ang": ["Mo 2.76, Mo 2.76, Mo 3.16, Mo 3.17", "Mo 2.76, Mo 2.76, Mo 3.16, Mo 3.17"], "heights_over_the_clean_slab's_highest_atom_but_H_ang": [2.26, 2.26], "largest_move_of_a_slab_atom_but_H_ang": 0.05, "bader_charge_e": 2.16, "atoms'_Hirshfeld_moments_muB": [0.0, 0.0], "moment_of_the_cell_muB": 0.0, "work_function_eV": 4.05, "binding_within_the_cluster_lifted_off_and_frozen_eV": 0.12, "binding_of_that_frozen_cluster_to_the_slab_eV": 4.59, "distance_to_its_periodic_image_ang": 9.3, "atoms_from_its_middle_ang": ["Mg -0.94 -1.33 0.00", "Mg 0.94 1.33 0.00"], "nearest_slab_atoms_ang": ["Mo 0.01 0.00 -2.23", "Mo 1.85 2.60 -2.28", "Mo -1.83 -2.60 -2.28", "Mo -2.73 0.00 -2.24", "Mo -0.91 2.58 -2.24", "Mo 2.74 0.00 -2.24", "Mo 0.92 -2.58 -2.24"]}}, "lone_adatom": {"binding_against_the_free_atom_eV": {"r²SCAN+rVV10": 2.31, "RPBE": 1.69, "PBEsol": 2.21}, "in_r²SCAN+rVV10": {"each_atom's_nearest_in_the_slab_ang": ["Mo 2.78, Mo 2.78, Mo 3.12, Mo 3.14"], "heights_over_the_clean_slab's_highest_atom_but_H_ang": [2.25], "largest_move_of_a_slab_atom_but_H_ang": 0.04, "bader_charge_e": 1.08, "atoms'_Hirshfeld_moments_muB": [0.0], "moment_of_the_cell_muB": 0.0, "work_function_eV": 4.32}}, "free_atom's_unpaired_electrons": {"r²SCAN+rVV10": 0.0, "RPBE": 0.0, "PBEsol": 0.0}, "bulk_metal_cohesive_energy_eV": {"r²SCAN+rVV10": 1.82, "RPBE": 1.33, "PBEsol": 1.72}, "clean_slab_in_r²SCAN+rVV10": {"work_function_eV": 4.75}, "run_times": ["search for a cluster's structures on the learned potential PET-MAD-S v1.6.0, 2 runs (97 to 98 atoms): 189 to 234 s each on 8 vCPUs (AMD EPYC, Intel Xeon).", "search for a cluster's structures on the learned potential PET-OMat-S v1.0.0, 2 runs (97 to 98 atoms): 136 to 249 s each on 8 vCPUs (AMD EPYC, Intel Xeon).", "r²SCAN+rVV10 points of a first look at a cluster (first steps chosen on PET-MAD-S v1.6.0, corrected to them), in the DFT code, 5 runs (97 to 98 atoms): 20 to 25 s each on one H100.", "r²SCAN+rVV10 points of a first look at a cluster (first steps chosen on PET-OMat-S v1.0.0, corrected to them), in the DFT code, 9 runs (97 to 98 atoms): 18 to 28 s each on one H100.", "r²SCAN+rVV10 points that relax a cluster (first steps chosen on PET-MAD-S v1.6.0, corrected to them), in the DFT code, 3 runs (97 to 98 atoms): 16 to 18 s each on one H100.", "r²SCAN+rVV10 points that relax a cluster (first steps chosen on PET-OMat-S v1.0.0, corrected to them), in the DFT code, 4 runs (97 to 98 atoms): 21 to 62 s each on one H100.", "r²SCAN+rVV10 points that relax a cluster, with the search for lower states (first steps chosen on PET-MAD-S v1.6.0, corrected to them), in the DFT code, 2 runs (97 to 98 atoms): 46 to 56 s each on one H100.", "r²SCAN+rVV10 points that relax a cluster, with the search for lower states (first steps chosen on PET-OMat-S v1.0.0, corrected to them), in the DFT code (98 atoms): 56 s on one H100.", "RPBE points that relax a cluster, with the search for lower states (first steps chosen on PET-MAD-S v1.6.0, corrected to them), in the DFT code, 2 runs (97 to 98 atoms): 33 to 35 s each on one H100.", "PBEsol points that relax a cluster, with the search for lower states (first steps chosen on PET-MAD-S v1.6.0, corrected to them), in the DFT code, 2 runs (97 to 98 atoms): 28 to 31 s each on one H100.", "r²SCAN+rVV10 single points of a cluster lifted off its slab, with the search for lower states, in the DFT code (2 atoms): 9 s on one H100.", "r²SCAN+rVV10 relaxation of a bulk metal in the DFT code, 2 runs (1 to 2 atoms): 9 to 15 s each on 8 vCPUs (AMD EPYC).", "r²SCAN+rVV10 relaxation of a clean slab (96 atoms): 973 s on 16 vCPUs (AMD EPYC).", "test of whether clusters break a slab's bonds, on the learned potential PET-MAD-S v1.6.0 (100 atoms): 97 s on 4 vCPUs (AMD EPYC).", "test of whether clusters break a slab's bonds, on the learned potential PET-OMat-S v1.0.0 (100 atoms): 45 s on 4 vCPUs (Intel Xeon).", "RPBE relaxation of a bulk metal in the DFT code, 2 runs (1 to 2 atoms): 7 s each on 8 vCPUs (AMD EPYC).", "RPBE relaxation of a clean slab, 2 runs (96 atoms): 52 to 406 s each on 16 vCPUs (AMD EPYC).", "PBEsol relaxation of a bulk metal in the DFT code, 2 runs (1 to 2 atoms): 7 s each on 8 vCPUs (AMD EPYC).", "PBEsol relaxation of a clean slab, 2 runs (96 atoms): 48 to 577 s each on 16 vCPUs (AMD EPYC).", "r²SCAN+rVV10 single point of a clean slab, with the search for lower states, in the DFT code (96 atoms): 891 s on 16 vCPUs (AMD EPYC).", "r²SCAN+rVV10 states of a free atom in the DFT code (1 atoms): 36 s on 8 vCPUs (AMD EPYC).", "RPBE single point of a clean slab, with the search for lower states, in the DFT code (96 atoms): 519 s on 16 vCPUs (AMD EPYC).", "RPBE states of a free atom in the DFT code (1 atoms): 7 s on 8 vCPUs (AMD EPYC).", "PBEsol single point of a clean slab, with the search for lower states, in the DFT code (96 atoms): 446 s on 16 vCPUs (AMD EPYC).", "PBEsol states of a free atom in the DFT code (1 atoms): 6 s on 8 vCPUs (AMD EPYC)."]}